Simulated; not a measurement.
{"material": "F-43m CdSe(110) on Fd-3m La₂Hf₂O₇(110)", "family": "junctions of semiconductors and insulators", "design": {"substrate": "La2Hf2O7", "film": "CdSe F-43m", "fit": 1}, "method": "One abrupt interface between two stoichiometric slabs in vacuum, at 0 K, with the film strained to the substrate. Indices are on the axes of each space group's standard setting. Each crystal was relaxed beforehand in r²SCAN+rVV10 in VASP. The learned potential PET-MAD ranked its faces and endings, and with D3 chose the arrangement, and but for magnetic metals and some other magnets set the film's thinning and inner displacements and each slab's far face, which DFT holds as they are. r²SCAN+rVV10 in our DFT code (PAW, 480 eV, dipole correction) relaxed up to 6 Å on each side of the interface, and the same atoms of each slab alone, for up to three pairs of endings. The values are those of the pair with the highest work of separation less the cost of its two cuts, which is the potential's less what the bare slabs gain in DFT. Band edges are those of the unstrained bulk crystals in HSE06, plus any spin–orbit shift from r²SCAN in VASP, lined up by the atoms' potentials in each slab's middle, and followed to the interface along any field there.", "check_against_measurements": {"summary": "The valence offsets were compared with published measurements on 103 pairs, whatever face was measured, and the conduction offsets on 40, many of them derived from measured gaps. They were 0.91 and 0.93 eV off (root mean square). Half of the valence offsets were within 0.38 eV, but 19 missed by over 1 eV, and the worst by 3.9 eV. Sorted afterwards, those with a face that is said to be made neutral by a partly filled plane, or with a warning of a field, did no better than predicting no change, and those with a gap of over 6 eV were about 1.2 eV off. The work and the dipole are unchecked. About a fifth of the library was added after this comparison: most of its magnets, ordered alloys and semimetals, every crystal of over 24 atoms, and those with Pr, Nd or a noble gas.", "properties": {"valence offset": {"bar": "missed, with a mean error in a change of 0.92 eV, against a bar of 0.35 and 1.76 for predicting no change", "least_change_taken_as_resolved": "0.95 eV"}, "conduction offset": {"bar": "missed, with a mean error in a change of 0.70 eV, against a bar of 0.35 and 1.42 for predicting no change", "least_change_taken_as_resolved": "0.95 eV"}}}, "known_limit": "Our DFT code often warns that a k-mesh, which is shifted off Γ, lacks the crystal's symmetry. For 107 bulk crystals with that warning, the HSE06 gaps were within 0.1 eV of VASP's. Its effect on the slabs is untested.", "warnings": ["Nothing tests how far the two crystals would react in time, or whether this interface could be grown. Other faces, endings or oxygen contents can give very different values."], "caution": "Some of these results are doubtful; see the notes after them.", "substrate": {"formula": "La2Hf2O7", "space_group": "Fd-3m", "lattice_lengths_A": [10.736, 10.736, 10.736], "face": "(110)", "cells_in_the_ending": 1, "outer_planes_before_relaxing": "O₂, LaHf at 0.3 Å, O₂ at 0.7 Å, La₂Hf₂O₆ at 2.2 Å (the cut goes through a plane of O₄, and leaves it partly filled, with O₂)", "on_the_relaxed_bare_face": "each element's outermost atom lies at a depth of 0.0 Å for O, 0.2 Å for La and 0.3 Å for Hf", "hse06_gap_eV": 5.9, "r2scan_rvv10_gap_without_spin_orbit_coupling_eV": 4.76, "spin_orbit_coupling_included": true, "bare_ionisation_energy_eV": 6.66, "bare_electron_affinity_eV": 0.76}, "film": {"formula": "CdSe", "space_group": "F-43m", "lattice_lengths_A": [6.111, 6.111, 6.111], "face": "(110)", "cells_in_the_ending": 1, "outer_planes_before_relaxing": "CdSe, CdSe at 2.2 Å", "on_the_relaxed_bare_face": "each element's outermost atom lies at a depth of 0.0 Å for Se and 0.7 Å for Cd", "note": "The lattice lengths are the unstrained crystal's, and the bare levels the strained film's.", "hse06_gap_eV": 1.39, "r2scan_rvv10_gap_without_spin_orbit_coupling_eV": 1.01, "spin_orbit_coupling_included": true, "bare_ionisation_energy_eV": 6.17, "bare_electron_affinity_eV": 4.78}, "fit": "3 cells of CdSe(110) on 1 of La₂Hf₂O₇(110), with [1-1-2] along [1-10], in 81.5 Å² and 176 atoms; the film is strained by +1.4% and +1.4% in the plane and −1.4% along its normal", "values": {"valence_offset_eV": 1.45, "conduction_offset_eV": -3.06, "work_of_separation_J_per_m2": 0.5, "shortest_distance_across_A": 2.19, "interface_dipole_eV": 0.96, "alignment": "straddling (type I), with the lower conduction edge in CdSe and the higher valence edge in CdSe"}, "standard_errors": {}, "definitions": {"valence_offset_eV": "The film's valence edge less the substrate's.", "conduction_offset_eV": "The film's conduction edge less the substrate's.", "work_of_separation_J_per_m2": "The energy to part the interface into two relaxed slabs, with the film still strained.", "shortest_distance_across_A": "The shortest distance between an atom of the substrate and one of the film.", "interface_dipole_eV": "How far joining raises the film's levels against the substrate's, from where a common vacuum level puts them."}, "search": ["the learned potential PET-MAD, with D3's dispersion, relaxed 32 placings, and has a work of separation of 0.53 J/m² for this one", "La₂Hf₂O₇ ends, before relaxing and in one cell of its face, in O₂, LaHf at 0.3 Å, O₂ at 0.7 Å, La₂Hf₂O₆ at 2.2 Å (the cut goes through a plane of O₄, and leaves it partly filled, with O₂)", "CdSe ends, before relaxing and in one cell of its face, in CdSe, CdSe at 2.2 Å"], "other_endings": [], "bonding": "shortest distance across 2.19 Å (Cd–O, the film's atom first); contacts within 1.17 times their covalent radii and 0.7 Å of both atoms' shortest: Cd–O 2.5 per nm² at 2.19–2.32 Å, Se–Hf 1.2 per nm² at 2.81 Å, Se–La 1.2 per nm² at 3.35 Å", "structure": {"cell_A": [[7.592, 0.0, 0.0], [0.0, 10.736, 0.0], [0.0, 0.0, 56.0]], "symbols": "O O La Hf O O La La Hf Hf O O O O O O O O O O La La Hf Hf O O O O La La Hf Hf O O O O O O O O O O La La Hf Hf O O O O La La Hf Hf O O O O O O O O O O La La Hf Hf O O O O La La Hf Hf O O O O O O O O O O La La Hf Hf O O O O La La Hf Hf O O O O O O O O La Hf O O Cd Se Cd Se Cd Se Cd Se Cd Se Cd Se Cd Se Cd Se Cd Se Cd Se Cd Se Cd Se Cd Se Cd Se Cd Se Cd Se Cd Se Cd Se Cd Se Cd Se Cd Se Cd Se Cd Se Cd Se Cd Se Cd Se Cd Se Cd Se Cd Se Cd Se Cd Se Cd Se Cd Se", "substrate_atoms": 110, "positions_from_the_learned_potential_A": [[5.9, 8.11, 6.8], [1.69, 8.11, 6.8], [3.79, 9.57, 7.01], [7.59, 9.23, 7.14], [1.48, 0.01, 7.36], [6.12, 0.01, 7.36], [1.92, 6.7, 8.77], [5.67, 6.7, 8.77], [1.8, 1.2, 8.96], [5.79, 1.2, 8.96], [3.79, 8.3, 8.82], [0.0, 5.51, 8.91], [0.0, 2.12, 8.89], [3.8, 0.72, 8.64], [0.0, 8.55, 8.95], [3.8, 5.18, 8.88], [1.58, 10.7, 10.46], [2.26, 2.7, 10.32], [5.34, 2.7, 10.32], [6.01, 10.7, 10.46], [7.59, 4.04, 10.62], [3.8, 9.26, 10.87], [7.59, 9.32, 10.85], [3.79, 4.1, 10.65], [6.01, 8.07, 11.13], [5.35, 5.36, 11.15], [2.24, 5.36, 11.15], [1.58, 8.07, 11.14], [5.69, 1.34, 12.67], [1.9, 1.34, 12.67], [5.69, 6.71, 12.67], [1.9, 6.71, 12.67], [7.59, 2.68, 12.67], [3.8, 10.74, 12.67], [3.8, 7.57, 12.67], [0.0, 5.85, 12.67], [3.8, 3.16, 12.67], [0.0, 10.26, 12.67], [5.35, 5.37, 14.23], [6.03, 8.05, 14.23], [1.56, 8.05, 14.23], [2.24, 5.37, 14.23], [3.8, 9.39, 14.57], [0.0, 4.03, 14.57], [3.8, 4.03, 14.57], [0.0, 9.39, 14.57], [2.24, 2.68, 14.91], [1.56, 10.74, 14.91], [6.03, 10.74, 14.91], [5.35, 2.68, 14.91], [1.9, 6.71, 16.47], [5.69, 6.71, 16.47], [1.9, 1.34, 16.47], [5.69, 1.34, 16.47], [3.8, 8.05, 16.47], [0.0, 5.37, 16.47], [0.0, 2.2, 16.47], [3.8, 0.48, 16.47], [0.0, 8.53, 16.47], [3.8, 4.89, 16.47], [1.56, 0.0, 18.02], [2.24, 2.68, 18.02], [5.35, 2.68, 18.02], [6.03, 0.0, 18.02], [0.0, 4.03, 18.36], [3.8, 9.39, 18.36], [0.0, 9.39, 18.36], [3.8, 4.03, 18.36], [6.03, 8.05, 18.7], [5.35, 5.37, 18.7], [2.24, 5.37, 18.7], [1.56, 8.05, 18.7], [5.65, 1.44, 20.26], [1.91, 1.41, 20.23], [5.71, 6.67, 20.26], [1.9, 6.67, 20.25], [7.59, 2.72, 20.3], [3.79, 0.04, 20.23], [3.8, 7.57, 20.24], [0.0, 5.88, 20.21], [3.79, 3.17, 20.29], [0.02, 10.28, 20.25], [5.38, 5.34, 21.8], [6.03, 8.05, 21.77], [1.58, 8.06, 21.79], [2.24, 5.34, 21.77], [3.83, 9.28, 22.06], [0.0, 4.02, 22.37], [3.8, 4.12, 22.32], [7.58, 9.32, 22.07], [2.27, 2.72, 22.65], [1.57, 10.71, 22.47], [6.0, 10.71, 22.43], [5.32, 2.71, 22.63], [1.94, 6.78, 24.07], [5.68, 6.67, 24.18], [1.81, 1.22, 23.95], [5.76, 1.17, 23.96], [3.9, 8.26, 24.04], [0.04, 5.51, 24.03], [7.58, 2.11, 24.01], [3.78, 0.59, 24.19], [7.56, 8.57, 23.98], [3.8, 5.18, 24.06], [1.4, 0.17, 25.67], [6.15, 0.0, 25.54], [3.79, 9.58, 25.95], [0.04, 9.29, 25.85], [5.86, 8.14, 26.12], [1.83, 8.2, 25.92], [1.26, 0.59, 48.49], [3.5, 1.69, 49.2], [4.68, 0.86, 47.02], [4.65, 8.93, 46.87], [0.9, 0.85, 44.74], [3.4, 1.76, 44.82], [4.66, 0.87, 42.66], [4.63, 8.94, 42.66], [0.86, 0.87, 40.53], [3.36, 1.78, 40.53], [4.66, 0.87, 38.4], [4.63, 8.94, 38.4], [0.86, 0.87, 36.27], [3.36, 1.78, 36.27], [4.66, 0.87, 34.14], [4.63, 8.94, 34.13], [0.89, 0.87, 32.0], [3.42, 1.75, 31.93], [4.77, 0.86, 29.79], [4.5, 8.9, 29.82], [1.17, 1.0, 27.88], [3.63, 1.77, 27.55], [3.79, 4.17, 48.49], [6.03, 5.27, 49.2], [7.21, 4.43, 47.02], [7.18, 1.77, 46.87], [3.43, 4.43, 44.74], [5.93, 5.34, 44.82], [7.19, 4.45, 42.66], [7.16, 1.78, 42.66], [3.39, 4.45, 40.53], [5.9, 5.36, 40.53], [7.19, 4.45, 38.4], [7.16, 1.78, 38.4], [3.39, 4.45, 36.27], [5.9, 5.36, 36.27], [7.19, 4.45, 34.14], [7.16, 1.78, 34.13], [3.42, 4.41, 32.07], [5.9, 5.4, 31.98], [7.21, 4.46, 29.88], [7.23, 1.84, 29.85], [3.83, 4.25, 28.31], [6.14, 4.99, 27.52], [6.32, 7.75, 48.49], [0.96, 8.85, 49.2], [2.15, 8.01, 47.02], [2.12, 5.35, 46.87], [5.96, 8.01, 44.74], [0.87, 8.92, 44.82], [2.13, 8.03, 42.66], [2.1, 5.36, 42.66], [5.92, 8.03, 40.53], [0.83, 8.94, 40.53], [2.13, 8.03, 38.4], [2.1, 5.36, 38.4], [5.92, 8.03, 36.27], [0.83, 8.94, 36.27], [2.13, 8.03, 34.14], [2.1, 5.36, 34.13], [5.88, 8.07, 31.99], [0.78, 8.95, 32.12], [2.06, 8.0, 30.0], [2.13, 5.35, 29.89], [6.0, 7.45, 28.22], [0.32, 9.29, 28.58]], "relaxed_positions_A": [[5.9, 8.11, 6.8], [1.69, 8.11, 6.8], [3.79, 9.57, 7.01], [7.59, 9.23, 7.14], [1.48, 0.01, 7.36], [6.12, 0.01, 7.36], [1.92, 6.7, 8.77], [5.67, 6.7, 8.77], [1.8, 1.2, 8.96], [5.79, 1.2, 8.96], [3.79, 8.3, 8.82], [0.0, 5.51, 8.91], [0.0, 2.12, 8.89], [3.8, 0.72, 8.64], [0.0, 8.55, 8.95], [3.8, 5.18, 8.88], [1.58, 10.7, 10.46], [2.26, 2.7, 10.32], [5.34, 2.7, 10.32], [6.01, 10.7, 10.46], [7.59, 4.04, 10.62], [3.8, 9.26, 10.87], [7.59, 9.32, 10.85], [3.79, 4.1, 10.65], [6.01, 8.07, 11.13], [5.35, 5.36, 11.15], [2.24, 5.36, 11.15], [1.58, 8.07, 11.14], [5.69, 1.34, 12.67], [1.9, 1.34, 12.67], [5.69, 6.71, 12.67], [1.9, 6.71, 12.67], [7.59, 2.68, 12.67], [3.8, 10.74, 12.67], [3.8, 7.57, 12.67], [0.0, 5.85, 12.67], [3.8, 3.16, 12.67], [0.0, 10.26, 12.67], [5.35, 5.37, 14.23], [6.03, 8.05, 14.23], [1.56, 8.05, 14.23], [2.24, 5.37, 14.23], [3.8, 9.39, 14.57], [0.0, 4.03, 14.57], [3.8, 4.03, 14.57], [0.0, 9.39, 14.57], [2.24, 2.68, 14.91], [1.56, 10.74, 14.91], [6.03, 10.74, 14.91], [5.35, 2.68, 14.91], [1.9, 6.71, 16.47], [5.69, 6.71, 16.47], [1.9, 1.34, 16.47], [5.69, 1.34, 16.47], [3.8, 8.05, 16.47], [0.0, 5.37, 16.47], [0.0, 2.2, 16.47], [3.8, 0.48, 16.47], [0.0, 8.53, 16.47], [3.8, 4.89, 16.47], [1.56, 0.0, 18.02], [2.24, 2.68, 18.02], [5.35, 2.68, 18.02], [6.03, 0.0, 18.02], [0.0, 4.03, 18.36], [3.8, 9.39, 18.36], [0.0, 9.39, 18.36], [3.8, 4.03, 18.36], [6.03, 8.05, 18.7], [5.35, 5.37, 18.7], [2.24, 5.37, 18.7], [1.56, 8.05, 18.7], [5.66, 1.43, 20.25], [1.91, 1.41, 20.22], [5.7, 6.67, 20.25], [1.89, 6.67, 20.25], [7.59, 2.72, 20.31], [3.79, 0.04, 20.25], [3.8, 7.57, 20.25], [0.0, 5.88, 20.22], [3.79, 3.18, 20.3], [0.01, 10.28, 20.25], [5.38, 5.35, 21.81], [6.03, 8.05, 21.78], [1.57, 8.05, 21.8], [2.23, 5.34, 21.78], [3.82, 9.29, 22.06], [0.0, 4.02, 22.37], [3.8, 4.12, 22.32], [7.58, 9.32, 22.07], [2.27, 2.72, 22.66], [1.57, 10.71, 22.49], [6.0, 10.71, 22.45], [5.31, 2.71, 22.64], [1.93, 6.77, 24.07], [5.68, 6.68, 24.13], [1.82, 1.23, 23.94], [5.76, 1.19, 23.96], [3.88, 8.27, 24.06], [0.03, 5.51, 24.04], [7.58, 2.1, 24.02], [3.78, 0.6, 24.2], [7.56, 8.57, 23.99], [3.79, 5.18, 24.07], [1.39, 0.18, 25.69], [6.15, 0.01, 25.55], [3.81, 9.59, 25.95], [0.03, 9.29, 25.83], [5.87, 8.15, 26.15], [1.82, 8.21, 25.95], [1.27, 0.58, 48.51], [3.51, 1.68, 49.23], [4.7, 0.84, 47.04], [4.67, 8.91, 46.9], [0.91, 0.84, 44.76], [3.42, 1.75, 44.84], [4.68, 0.86, 42.68], [4.65, 8.93, 42.68], [0.88, 0.86, 40.55], [3.38, 1.77, 40.55], [4.68, 0.86, 38.42], [4.65, 8.93, 38.42], [0.88, 0.86, 36.29], [3.38, 1.77, 36.29], [4.68, 0.86, 34.16], [4.65, 8.93, 34.16], [0.9, 0.85, 32.02], [3.43, 1.73, 31.97], [4.77, 0.84, 29.82], [4.49, 8.9, 29.85], [1.12, 1.0, 27.84], [3.6, 1.75, 27.62], [3.8, 4.16, 48.51], [6.04, 5.26, 49.23], [7.23, 4.42, 47.04], [7.2, 1.76, 46.9], [3.44, 4.42, 44.76], [5.95, 5.33, 44.84], [7.21, 4.44, 42.68], [7.18, 1.77, 42.68], [3.41, 4.44, 40.55], [5.91, 5.35, 40.55], [7.21, 4.44, 38.42], [7.18, 1.77, 38.42], [3.41, 4.44, 36.29], [5.91, 5.35, 36.29], [7.21, 4.44, 34.16], [7.18, 1.77, 34.16], [3.43, 4.4, 32.07], [5.91, 5.39, 32.02], [7.2, 4.46, 29.9], [7.24, 1.84, 29.89], [3.82, 4.24, 28.3], [6.15, 4.99, 27.54], [6.34, 7.73, 48.51], [0.98, 8.83, 49.23], [2.17, 8.0, 47.04], [2.14, 5.34, 46.9], [5.97, 7.99, 44.76], [0.89, 8.91, 44.84], [2.14, 8.02, 42.68], [2.12, 5.35, 42.68], [5.94, 8.02, 40.55], [0.85, 8.93, 40.55], [2.14, 8.02, 38.42], [2.12, 5.35, 38.42], [5.94, 8.02, 36.29], [0.85, 8.93, 36.29], [2.14, 8.02, 34.16], [2.12, 5.35, 34.16], [5.88, 8.07, 31.99], [0.79, 8.94, 32.16], [2.05, 8.0, 29.99], [2.14, 5.35, 29.92], [6.01, 7.45, 28.21], [0.29, 9.31, 28.63]], "largest_force_eV_per_A": 0.046}, "notes_on_the_results": {"warnings": ["La₂Hf₂O₇'s bare levels, and so the dipole, are those of its partly filled plane, and may be far from a real surface's. So may the line-up, where the crystals hardly bond."]}, "run_times": ["structure search with the learned potential PET-MAD and D3 (176 atoms): 531 s on 16 vCPUs (AMD EPYC).", "r²SCAN+rVV10 potentials and edges of a bulk crystal in our DFT code, 2 runs (2 to 22 atoms): 6 to 9 s each on 16 vCPUs (AMD EPYC, Intel Xeon).", "HSE06 band edges of a bulk crystal in our DFT code (22 atoms): 20 s on 60 vCPUs (AMD EPYC).", "HSE06 band edges of a bulk crystal in our DFT code (2 atoms): 11 s on 16 vCPUs (Intel Xeon).", "r²SCAN+rVV10 relaxation of a slab in our DFT code, 3 runs (66 to 176 atoms): 48 to 395 s each on 16 vCPUs (AMD EPYC, Intel Xeon).", "r²SCAN+rVV10 single point of a slab in our DFT code, 3 runs (66 to 176 atoms): 89 to 430 s each on 16 vCPUs (AMD EPYC, Intel Xeon)."]}